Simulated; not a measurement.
{"material": "amorphous Al₆₉Si₁₈Sc₁₃ oxide", "family": "silicate, aluminate and oxynitride glasses", "design": {"Al": 69, "Mg": 0, "Sr": 0, "La": 0, "Y": 0, "Sc": 13, "Ta": 0, "Ti": 0, "nitrogen": 0}, "nominal_atomic_percent": {"Al": 26.64, "Si": 6.95, "Sc": 5.02, "O": 61.39}, "method": "One small cell of this glass, which a learned potential quenched from the melt. r²SCAN in the DFT code relaxed the atoms without spin, in a cell whose volume the potential had set, and HSE06 was run on the result. A gap lies between a cell's highest filled and lowest empty levels at Γ, so tail and defect states count. The formation energy is from the elements' crystals and O₂ and N₂ molecules, with no correction. The quench is many orders of magnitude faster than any real melt's, and the glass has no hydrogen or pores, so a deposited film may be denser or lighter. This composition may crystallise or unmix when it is really melted.", "check_against_measurements": "None of these values has been checked against measurements.", "atoms_in_the_cell": {"Al": 21, "O": 49, "Sc": 5, "Si": 5}, "shows_crystalline_order": false, "formation_energy_ev_per_atom": -3.199, "r2scan_gap_ev": 4.481, "hse06_gap_ev": 5.715, "relaxation": {"converged": true, "steps": 5, "energy_change_ev": -0.065, "largest_force_left_ev_per_angstrom": 0.065}, "structure_from_the_learned_potential": {"cubic_cell_side_angstrom": 9.893, "positions_angstrom": {"Al": [[5.781, 1.03, 6.052], [8.375, 9.037, 6.383], [5.641, 2.328, 0.046], [2.676, 8.231, 2.627], [7.454, 7.46, 9.261], [6.075, 1.752, 3.099], [6.415, 3.817, 6.995], [1.004, 0.608, 4.353], [0.93, 7.438, 7.065], [2.857, 7.217, 9.769], [8.132, 1.799, 7.78], [3.359, 7.12, 5.104], [1.37, 2.219, 6.674], [2.439, 1.827, 9.323], [0.326, 0.22, 8.569], [6.647, 6.817, 6.198], [0.55, 0.657, 1.805], [7.637, 0.302, 0.691], [5.579, 8.564, 4.281], [5.616, 7.912, 1.248], [8.928, 4.533, 5.861]], "O": [[8.12, 3.268, 6.81], [8.554, 0.739, 9.199], [2.236, 0.375, 7.994], [5.484, 3.99, 0.676], [7.386, 7.641, 7.555], [6.679, 8.848, 0.176], [7.377, 0.574, 6.686], [0.13, 6.123, 6.163], [8.849, 9.805, 1.883], [9.266, 4.321, 4.018], [6.514, 2.425, 8.447], [9.467, 7.03, 2.777], [9.892, 1.46, 7.355], [1.53, 7.744, 1.073], [0.764, 5.347, 1.294], [2.171, 1.579, 5.248], [7.212, 5.224, 5.919], [7.368, 8.13, 5.149], [0.142, 4.202, 8.849], [1.648, 9.705, 2.898], [2.143, 6.932, 3.747], [4.55, 0.012, 6.703], [6.422, 1.386, 1.349], [1.668, 6.648, 8.447], [3.97, 1.916, 0.23], [3.874, 8.552, 3.923], [9.104, 3.3, 1.43], [5.332, 2.768, 5.969], [9.557, 9.504, 4.96], [3.616, 5.54, 0.017], [1.14, 0.734, 0.186], [6.439, 8.122, 2.769], [7.555, 2.512, 3.498], [0.244, 1.838, 3.201], [5.557, 4.985, 8.027], [0.756, 3.753, 6.028], [6.129, 6.491, 0.196], [3.901, 7.9, 1.332], [5.101, 7.19, 5.506], [1.781, 3.088, 0.678], [8.956, 7.143, 0.147], [2.912, 5.348, 5.716], [4.598, 2.68, 3.157], [9.754, 8.722, 7.555], [2.492, 4.053, 3.324], [2.457, 2.933, 7.88], [5.915, 0.467, 4.338], [3.778, 8.236, 8.654], [2.453, 8.191, 6.354]], "Sc": [[3.525, 3.614, 1.66], [1.657, 4.812, 7.579], [3.567, 3.248, 4.837], [8.439, 8.504, 3.439], [1.246, 5.279, 4.297]], "Si": [[8.978, 3.034, 3.057], [3.349, 9.169, 7.438], [0.157, 6.857, 1.282], [5.186, 5.246, 9.561], [0.407, 3.98, 0.506]]}}, "structure_relaxed_by_dft": {"cubic_cell_side_angstrom": 9.893, "positions_angstrom": {"Al": [[5.778, 1.044, 6.048], [8.378, 9.043, 6.367], [5.636, 2.326, 0.04], [2.671, 8.225, 2.628], [7.456, 7.453, 9.258], [6.089, 1.755, 3.095], [6.42, 3.827, 6.979], [1.017, 0.605, 4.362], [0.928, 7.427, 7.076], [2.863, 7.216, 9.76], [8.126, 1.805, 7.774], [3.354, 7.123, 5.098], [1.379, 2.222, 6.688], [2.442, 1.815, 9.337], [0.327, 0.226, 8.548], [6.641, 6.822, 6.193], [0.537, 0.663, 1.81], [7.643, 0.3, 0.685], [5.565, 8.567, 4.294], [5.616, 7.919, 1.244], [8.935, 4.541, 5.87]], "O": [[8.114, 3.27, 6.804], [8.558, 0.748, 9.194], [2.224, 0.369, 7.985], [5.471, 3.98, 0.669], [7.376, 7.626, 7.557], [6.685, 8.844, 0.171], [7.374, 0.575, 6.683], [0.146, 6.124, 6.164], [8.837, 9.809, 1.891], [9.292, 4.324, 4.031], [6.497, 2.415, 8.437], [9.457, 7.061, 2.764], [9.884, 1.456, 7.331], [1.526, 7.744, 1.065], [0.752, 5.347, 1.311], [2.175, 1.59, 5.254], [7.213, 5.229, 5.908], [7.365, 8.141, 5.152], [0.119, 4.181, 8.882], [1.642, 9.705, 2.892], [2.153, 6.913, 3.735], [4.54, 0.022, 6.696], [6.423, 1.383, 1.341], [1.677, 6.647, 8.451], [3.966, 1.906, 0.255], [3.858, 8.561, 3.934], [9.103, 3.295, 1.451], [5.336, 2.78, 5.958], [9.561, 9.495, 4.944], [3.623, 5.532, 0.024], [1.128, 0.733, 0.183], [6.419, 8.139, 2.772], [7.567, 2.506, 3.521], [0.254, 1.842, 3.211], [5.565, 4.994, 8.028], [0.77, 3.767, 6.065], [6.129, 6.487, 0.205], [3.9, 7.883, 1.338], [5.096, 7.191, 5.497], [1.778, 3.086, 0.69], [8.957, 7.129, 0.134], [2.938, 5.336, 5.686], [4.622, 2.705, 3.132], [9.747, 8.717, 7.55], [2.504, 4.037, 3.315], [2.451, 2.926, 7.909], [5.91, 0.473, 4.333], [3.792, 8.242, 8.649], [2.446, 8.185, 6.354]], "Sc": [[3.516, 3.622, 1.64], [1.658, 4.798, 7.616], [3.582, 3.255, 4.799], [8.418, 8.503, 3.429], [1.283, 5.274, 4.306]], "Si": [[8.983, 3.041, 3.08], [3.34, 9.169, 7.432], [0.154, 6.857, 1.276], [5.191, 5.24, 9.563], [0.401, 3.974, 0.533]]}}, "run_times": ["a learned potential's quench at 7 K/ps in LAMMPS, 4 melts to a run, 4 runs (396 to 399 atoms): 4,902 to 4,999 s each on 4 vCPUs (AMD EPYC).", "a learned potential's quench of 6 small cells in LAMMPS (83 atoms): 186 s on 4 vCPUs (AMD EPYC).", "r²SCAN relaxation, 6 runs (80 to 83 atoms): 28 to 82 s each on 16 vCPUs (Intel Xeon).", "r²SCAN single point, 6 runs (80 to 83 atoms): 7 to 19 s each on 16 vCPUs (Intel Xeon).", "HSE06 single point, 6 runs (80 to 83 atoms): 24 to 33 s each on 16 vCPUs (Intel Xeon)."]}